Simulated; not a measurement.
{"formula": "Rb3CuSi4", "space_group": "Pmmn", "property": "band gap", "method": {"name": "HSE06, without phonons or spin–orbit coupling, but for the values that name the coupling", "program": "dft", "known_error": "In our tests on 80 compounds of Cu or Ag, HSE06 missed the measured gap by 0.35 eV on average, and was usually too narrow."}, "notes": ["HSE06's band edges were sought on its k-mesh, at points where the ground state's bands lie at or near their edges, and where its own levels pointed to a narrower gap. So a place that symmetry doesn't fix is usually taken from those bands, and is only rough.", "Coordinates of k are in the reciprocal axes of the conventional cell."], "values": {"band_gap_eV": 1.62, "gap_type": "indirect", "valence_top_at": "near k = (0.23, 0, 0)", "conduction_bottom_at": "zone-boundary point k = (0.5, 0.5, 0)", "least_direct_gap_eV": 1.76, "least_direct_gap_at": "near k = (0.38, 0.48, 0)", "band_gap_with_spin_orbit_eV": 1.61}, "structure": {"origin_choice": 2, "cell": {"a": 6.912, "b": 12.499, "c": 5.711}, "sites": [["Rb", "2a", 0.25, 0.25, 0.0597], ["Rb", "4e", 0.25, 0.0172, 0.6575], ["Cu", "2b", 0.25, 0.75, 0.8062], ["Si", "4e", 0.25, 0.6504, 0.1625], ["Si", "4f", 0.5707, 0.25, 0.5515]], "relaxed_in": "r²SCAN", "starting_structure": "a guess, made by putting other elements into another crystal's structure, and relaxing or resizing it with learned potentials"}, "ground_state": {"method": "r²SCAN", "program": "dft", "energy_above_hull_meV_per_atom": 0, "band_gap_eV": 1.2, "magnetic_order": "none"}, "notes_on_the_results": {"notes": ["The gap with spin–orbit coupling is HSE06's, less the 0.01 eV that the coupling takes from the gap in r²SCAN on this structure."]}, "run_times": {"this_property": ["HSE06 single point with band energies (16 atoms, 32 k-points, bands at 3 k-points): 18 s on 32 vCPUs (AMD EPYC).", "r²SCAN+SOC single point with band energies (16 atoms, 24 k-points, with a search for the band edges over many further k-points): 25 s on 16 vCPUs (AMD EPYC).", "Together these used 16 vCPU-minutes.", "Of these, the runs added for a study of the band edges with spin–orbit coupling (methods run: r²SCAN+SOC) used 6.7 vCPU-minutes.", "A calculation may also rest on runs that weren't added for it."]}}